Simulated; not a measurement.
{"formula": "TaS4", "space_group": "C2/c", "property": "effective masses", "method": {"name": "r²SCAN+rVV10 without spin–orbit coupling or phonons, as the bare bands' conductivity masses, averaged over each edge's carriers at 300 K", "program": "The DFT code and BoltzTraP2 26.3.1"}, "notes": ["A carrier's mass is the harmonic mean over directions.", "The distance to the next band is the least at one k-point, among the states within 0.1 eV of the edge.", "Coordinates of k are in the reciprocal axes of the conventional cell."], "caution": "Some of these results are doubtful; see the notes after them.", "structure": {"cell": {"a": 13.275, "b": 10.452, "c": 7.011, "beta": 113.38}, "sites": [["Ta", "8f", 0.1327, 0.2486, 0.3824], ["S", "8f", 0.0094, 0.3474, 0.0191], ["S", "8f", 0.0291, 0.1504, 0.037], ["S", "8f", 0.228, 0.1907, 0.7578], ["S", "8f", 0.2476, 0.0594, 0.5538]], "relaxed_in": "r²SCAN+rVV10", "starting_structure": "a guess, made by putting other elements into another crystal's structure, and relaxing or resizing it with learned potentials"}, "values": {"electron_mass_mₑ": 0.63, "electron_masses_by_direction_mₑ": {"along b": 0.25, "at 11° from the normal to the bc plane": 1.8, "at 11° from c": 4.2}, "electron_density_of_states_mass_mₑ": 1.1, "effective_density_of_conduction_states_at_300_K_per_cm3": 3.1e+19, "conduction_bottom_at": "zone-boundary point k = (1, 0, 0)", "distance_to_the_next_conduction_band_eV": 0.26, "hole_mass_mₑ": 0.73, "hole_masses_by_direction_mₑ": {"at 14° from the normal to the bc plane": 0.29, "at 14° from c": 2.2, "along b": 5.2}, "hole_density_of_states_mass_mₑ": 2.7, "effective_density_of_valence_states_at_300_K_per_cm3": 1.1e+20, "valence_top_at": "zone-boundary point k = (0.5, 0.5, −0.5)", "distance_to_the_next_valence_band_eV": 0.98}, "ground_state": {"method": "r²SCAN+rVV10", "program": "dft", "energy_above_hull_meV_per_atom": 67, "magnetic_order": "none"}, "notes_on_the_results": {"notes": ["The gap of these bands, 0.65 eV, is well under HSE06's with spin–orbit coupling, 1.29, so a light band's mass is probably too light.", "The remaining notes are on the crystal's structure and ground state.", "Learned potentials relaxed some other structures of this formula and put them higher, and DFT didn't calculate them, so one may still be lower.", "At its size, the gap in r²SCAN+rVV10 is typically 20 to 40% too narrow, by our tests, and can be under half the real one."], "on_the_method": {"known_error": "These bands' gap is far from HSE06's, which our tests don't cover, and a light band's mass can then be off by a factor of two or more."}}, "run_times": {"this_property": ["r²SCAN+rVV10 single point with band energies, 6 runs (20 atoms, 60 k-points): from 11 s (bands at 39 k-points) to 32 s (bands at 320 k-points) on 16 vCPUs (AMD EPYC), summing to 2.5 min.", "BoltzTraP2, band interpolation and Boltzmann transport (20 atoms, 4 bands, 812 irreducible k-points): 32 s on 4 vCPUs (AMD EPYC).", "Together these used 41 vCPU-minutes."]}}